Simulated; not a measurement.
{"formula": "AuAl5Te8", "space_group": "P-42m", "property": "pair of antisites", "of": {"defect": "Al and Au on each other's sites", "charge": 0}, "method": {"name": "r²SCAN+rVV10 supercell, relaxed in a fixed cell", "program": "dft", "known_error": "It wasn't checked against measurement; in our tests larger cells changed it by up to 0.52 eV, and may change it by more where the two atoms aren't neighbours or leave their sites."}, "notes": ["Two nearby atoms of unlike elements, from among Al, Au and Te, were exchanged in a supercell of 70 atoms that repeats every 13.3 Å, and all atoms were relaxed in the fixed cell.", "Only the neutral defect was calculated, though in a crystal with a gap a charged one may cost less.", "An element's sites are numbered in the order in which the structure lists them.", "The values leave out spin–orbit coupling.", "The remaining notes are on the crystal's structure and ground state.", "Without spin–orbit coupling, a narrow gap in r²SCAN+rVV10 of a compound of Sb, Te, Hg or Tl can be too wide as well as too narrow."], "caution": "Some of these results are doubtful; see the notes after them.", "values": {"energy_to_exchange_two_nearby_atoms_eV": -0.07}, "structure": {"cell": {"a": 5.936, "c": 12.207}, "sites": [["Au", "1a", 0, 0, 0], ["Al", "1b", 0.5, 0.5, 0.5], ["Al", "4m", 0, 0.5, 0.2493], ["Te", "4n", 0.2324, 0.2324, 0.3861], ["Te", "4n", 0.2703, 0.2703, 0.8759]], "relaxed_in": "r²SCAN+rVV10", "starting_structure": "a guess, made by putting other elements into a structure that a learned potential had relaxed, and scaling its cell"}, "ground_state": {"method": "r²SCAN+rVV10", "program": "dft", "energy_above_hull_meV_per_atom": 17, "magnetic_order": "none"}, "notes_on_the_results": {"notes": ["The cheapest pair is Al1–Au (7.41 Å), whose exchange takes −0.07 eV. Since that is below zero, the crystal is lower with some atoms exchanged than in this order.", "The mean distance to the atoms that were nearest to each site goes from 2.64 to 2.74 Å with Au on Al1's site (4 Te) and from 2.73 to 2.65 Å with Al on Au's site (4 Te).", "The crystal's gap in r²SCAN+rVV10 is 1.16 eV, and the swap leaves no level deep in it, and no free electrons or holes.", "A learned potential (PET-OMat) gave DFT its first guesses, and found no other low minimum by pushing the atoms around this pair, leaving aside any in which it goes back. Also relaxed: Al2–Au (4.25 Å), 0.27 eV higher. Further pairs were relaxed only with that potential, which puts Au–Te2 (2.73 Å), Au–Te1 (5.10 Å), Al2–Te2 (2.60 Å) and 3 more higher, though it can misrank them."]}, "run_times": {"this_property": ["The learned potential PET-OMat, relaxations of a supercell with an antisite pair (70 atoms, 8 defect positions): 55 s on 16 vCPUs (AMD EPYC).", "r²SCAN+rVV10 relaxation in a fixed cell, 3 runs (70 atoms, 4 k-points): from 30 s (4 steps) to 53 s (7 steps) on 16 vCPUs (AMD EPYC), summing to 2.1 min.", "r²SCAN+rVV10 single point, 5 runs (70 atoms): from 29 s (8 k-points) to 44 s (4 k-points, spin-polarised) on 16 vCPUs (AMD EPYC), summing to 3.1 min.", "r²SCAN+rVV10 single point, 2 runs (14 atoms): 15 s (20 k-points) and 22 s (40 k-points) on 4 vCPUs (AMD EPYC).", "Together these used 1.7 vCPU-hours.", "Its runs, timed or not, include those on the perfect crystal."]}}